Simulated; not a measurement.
{"material": "I-42m Cu₂CdSnTe₄(101) on I-42d AgGaTe₂(101)", "family": "junctions of semiconductors and insulators", "design": {"substrate": "AgGaTe2", "film": "Cu2CdSnTe4", "fit": 1}, "method": "One abrupt interface between two stoichiometric slabs in vacuum, at 0 K, with the film strained to the substrate. Indices are on the axes of each space group's standard setting. Each crystal was relaxed beforehand in r²SCAN+rVV10 in VASP. The learned potential PET-MAD ranked its faces and endings, and with D3 chose the arrangement, and but for magnetic metals and some other magnets set the film's thinning and inner displacements and each slab's far face, which DFT holds as they are. r²SCAN+rVV10 in our DFT code (PAW, 480 eV, dipole correction) relaxed up to 6 Å on each side of the interface, and the same atoms of each slab alone, for up to three pairs of endings. The values are those of the pair with the highest work of separation less the cost of its two cuts, which is the potential's less what the bare slabs gain in DFT. Band edges are those of the unstrained bulk crystals in HSE06, plus any spin–orbit shift from r²SCAN in VASP, lined up by the atoms' potentials in each slab's middle, and followed to the interface along any field there.", "check_against_measurements": {"summary": "The valence offsets were compared with published measurements on 103 pairs, whatever face was measured, and the conduction offsets on 40, many of them derived from measured gaps. They were 0.91 and 0.93 eV off (root mean square). Half of the valence offsets were within 0.38 eV, but 19 missed by over 1 eV, and the worst by 3.9 eV. Sorted afterwards, those with a face that is said to be made neutral by a partly filled plane, or with a warning of a field, did no better than predicting no change, and those with a gap of over 6 eV were about 1.2 eV off. The work and the dipole are unchecked. About a fifth of the library was added after this comparison: most of its magnets, ordered alloys and semimetals, every crystal of over 24 atoms, and those with Pr, Nd or a noble gas.", "properties": {"valence offset": {"bar": "missed, with a mean error in a change of 0.92 eV, against a bar of 0.35 and 1.76 for predicting no change", "least_change_taken_as_resolved": "0.95 eV"}, "conduction offset": {"bar": "missed, with a mean error in a change of 0.70 eV, against a bar of 0.35 and 1.42 for predicting no change", "least_change_taken_as_resolved": "0.95 eV"}}}, "known_limit": "Our DFT code often warns that a k-mesh, which is shifted off Γ, lacks the crystal's symmetry. For 107 bulk crystals with that warning, the HSE06 gaps were within 0.1 eV of VASP's. Its effect on the slabs is untested.", "warnings": ["Spin–orbit coupling may close or invert Cu₂CdSnTe₄'s gap, which these edges don't allow for, so they may be out by a few tenths of an eV.", "Nothing tests how far the two crystals would react in time, or whether this interface could be grown. Other faces, endings or oxygen contents can give very different values."], "caution": "Some of these results are doubtful; see the notes after them.", "substrate": {"formula": "AgGaTe2", "space_group": "I-42d", "lattice_lengths_A": [6.32, 6.32, 12.068], "face": "(101)", "cells_in_the_ending": 1, "outer_planes_before_relaxing": "Te, Ga at 0.6 Å, Te at 1.3 Å, Ga at 2.0 Å", "on_the_relaxed_bare_face": "each element's outermost atom lies at a depth of 0.0 Å for Te, 1.2 Å for Ga and 3.2 Å for Ag", "hse06_gap_eV": 1.06, "r2scan_rvv10_gap_without_spin_orbit_coupling_eV": 0.77, "spin_orbit_coupling_included": true, "bare_ionisation_energy_eV": 5.22, "bare_electron_affinity_eV": 4.16}, "film": {"formula": "Cu2CdSnTe4", "space_group": "I-42m", "lattice_lengths_A": [6.214, 6.214, 12.35], "face": "(101)", "cells_in_the_ending": 1, "outer_planes_before_relaxing": "Cu, Te at 0.8 Å, Cd at 1.4 Å, Te at 2.0 Å", "on_the_relaxed_bare_face": "each element's outermost atom lies at a depth of 0.0 Å for Te, 0.9 Å for Cu, 1.5 Å for Cd and 3.9 Å for Sn", "note": "The lattice lengths are the unstrained crystal's, and the bare levels the strained film's.", "hse06_gap_eV": 0.51, "r2scan_rvv10_gap_without_spin_orbit_coupling_eV": 0.17, "spin_orbit_coupling_included": true, "bare_ionisation_energy_eV": 5.17, "bare_electron_affinity_eV": 4.66}, "fit": "1 cell of Cu₂CdSnTe₄(101) on 1 of AgGaTe₂(101), with [010] along [010], in 43.0 Å² and 64 atoms; the film is strained by +1.7% and −1.5% in the plane and −0.3% along its normal", "values": {"valence_offset_eV": 0.3, "conduction_offset_eV": -0.25, "work_of_separation_J_per_m2": 1.06, "shortest_distance_across_A": 2.59, "interface_dipole_eV": 0.24, "alignment": "straddling (type I), with the lower conduction edge in Cu₂CdSnTe₄ and the higher valence edge in Cu₂CdSnTe₄"}, "standard_errors": {}, "definitions": {"valence_offset_eV": "The film's valence edge less the substrate's.", "conduction_offset_eV": "The film's conduction edge less the substrate's.", "work_of_separation_J_per_m2": "The energy to part the interface into two relaxed slabs, with the film still strained.", "shortest_distance_across_A": "The shortest distance between an atom of the substrate and one of the film.", "interface_dipole_eV": "How far joining raises the film's levels against the substrate's, from where a common vacuum level puts them."}, "search": ["the learned potential PET-MAD, with D3's dispersion, relaxed 128 placings of 4 pairs of endings, and has a work of separation of 1.07 J/m² for this one", "AgGaTe₂ ends, before relaxing and in one cell of its face, in Te, Ga at 0.6 Å, Te at 1.3 Å, Ga at 2.0 Å", "Cu₂CdSnTe₄ ends, before relaxing and in one cell of its face, in Cu, Te at 0.8 Å, Cd at 1.4 Å, Te at 2.0 Å"], "other_endings": ["in the same DFT with AgGaTe₂ ending in Ag, Te at 0.7 Å, Ag at 1.4 Å, Te at 2.2 Å and Cu₂CdSnTe₄ ending in Te, Sn at 0.6 Å, Te at 1.2 Å, Cu at 2.0 Å, which ranks 0.08 J/m² behind: valence offset +0.29 eV, conduction offset −0.25 eV, dipole +0.29 eV and work of separation 0.98 J/m², with a bare ionisation energy of 5.11 eV for AgGaTe₂, a bare ionisation energy of 5.11 eV for Cu₂CdSnTe₄ and Te–Ag nearest across (its joined cell's furthest atom, of Sn, moved 0.18 Å; less sure, for a rearranged bare slab)", "in the same DFT with Cu₂CdSnTe₄ ending in Te, Sn at 0.6 Å, Te at 1.2 Å, Cu at 2.0 Å, which ranks 0.17 J/m² behind: valence offset +0.22 eV, conduction offset −0.33 eV, dipole +0.11 eV and work of separation 0.90 J/m², with a bare ionisation energy of 5.11 eV for Cu₂CdSnTe₄ and Te–Ga nearest across (its joined cell's furthest atom, of Te, moved 0.17 Å)"], "bonding": "shortest distance across 2.59 Å (Cu–Te, the film's atom first); contacts within 1.17 times their covalent radii and 0.7 Å of both atoms' shortest: Cu–Te 4.6 per nm² at 2.59 Å, Te–Ga 2.3 per nm² at 2.60 Å, Cd–Te 2.3 per nm² at 2.86 Å", "structure": {"cell_A": [[6.32, 0.0, 0.0], [3.16, 6.811, 0.0], [0.0, 0.0, 57.6]], "symbols": "Ag Te Ag Te Ga Te Ga Te Ag Te Ag Te Ga Te Ga Te Ag Te Ag Te Ga Te Ga Te Ag Te Ag Te Ga Te Ga Te Te Sn Te Cu Te Cd Te Cu Te Sn Te Cu Te Cd Te Cu Te Sn Te Cu Te Cd Te Cu Te Sn Te Cu Te Cd Te Cu", "substrate_atoms": 32, "positions_from_the_learned_potential_A": [[6.15, 2.56, 7.93], [4.11, 4.02, 7.21], [5.97, 5.41, 8.64], [1.73, 1.2, 9.12], [3.24, 3.36, 9.57], [8.05, 5.39, 10.38], [6.33, 0.7, 11.06], [4.75, 2.71, 11.65], [6.32, 4.83, 12.47], [1.47, 0.09, 13.17], [3.16, 2.15, 13.87], [7.9, 4.28, 14.67], [3.16, 6.29, 15.27], [4.85, 1.55, 15.97], [6.32, 3.62, 16.67], [4.74, 5.64, 17.27], [3.16, 0.95, 18.07], [1.47, 3.02, 18.77], [3.16, 5.09, 19.46], [4.74, 0.4, 20.26], [6.32, 2.41, 20.86], [4.85, 4.48, 21.56], [6.32, 6.55, 22.26], [1.58, 1.76, 22.86], [3.13, 3.91, 23.66], [7.77, 5.98, 24.38], [6.35, 1.2, 25.08], [4.75, 3.34, 25.83], [6.3, 5.36, 26.48], [1.64, 0.59, 27.25], [3.23, 2.63, 27.86], [8.04, 4.76, 28.44], [1.76, 2.59, 50.39], [2.72, 0.34, 49.31], [4.54, 4.74, 49.58], [6.23, 3.04, 48.6], [4.83, 1.04, 47.68], [3.19, 5.49, 47.18], [7.8, 3.35, 46.55], [3.12, 1.48, 45.78], [4.72, 6.4, 44.95], [6.29, 4.17, 44.36], [4.72, 1.94, 43.78], [6.29, 0.08, 42.98], [7.84, 5.04, 42.2], [3.14, 2.8, 41.6], [1.52, 0.56, 40.99], [6.29, 5.52, 40.21], [4.72, 3.65, 39.42], [6.29, 1.42, 38.83], [7.88, 6.0, 38.25], [3.13, 4.14, 37.45], [1.53, 2.28, 36.67], [3.14, 0.05, 36.06], [4.68, 4.62, 35.46], [6.29, 2.77, 34.68], [4.73, 0.88, 33.89], [3.14, 5.46, 33.3], [1.58, 3.22, 32.72], [3.15, 1.35, 31.91], [4.7, 6.3, 31.15], [6.26, 4.03, 30.56], [4.66, 1.83, 29.88], [9.47, 6.79, 29.15]], "relaxed_positions_A": [[6.15, 2.56, 7.93], [4.11, 4.02, 7.21], [5.97, 5.41, 8.64], [1.73, 1.2, 9.12], [3.24, 3.36, 9.57], [8.05, 5.39, 10.38], [6.33, 0.7, 11.06], [4.75, 2.71, 11.65], [6.32, 4.83, 12.47], [1.47, 0.09, 13.17], [3.16, 2.15, 13.87], [7.9, 4.28, 14.67], [3.16, 6.29, 15.27], [4.85, 1.55, 15.97], [6.32, 3.62, 16.67], [4.74, 5.64, 17.27], [3.16, 0.95, 18.07], [1.47, 3.02, 18.77], [3.16, 5.09, 19.46], [4.74, 0.4, 20.26], [6.32, 2.41, 20.86], [4.85, 4.48, 21.56], [6.32, 6.55, 22.26], [1.58, 1.76, 22.86], [3.13, 3.91, 23.66], [7.77, 5.98, 24.38], [6.35, 1.2, 25.08], [4.75, 3.34, 25.83], [6.3, 5.36, 26.48], [1.64, 0.59, 27.25], [3.23, 2.63, 27.86], [8.04, 4.76, 28.44], [1.76, 2.59, 50.39], [2.72, 0.34, 49.31], [4.54, 4.74, 49.58], [6.23, 3.04, 48.6], [4.83, 1.04, 47.68], [3.19, 5.49, 47.18], [7.8, 3.35, 46.55], [3.12, 1.48, 45.78], [4.72, 6.4, 44.95], [6.29, 4.17, 44.36], [4.72, 1.94, 43.78], [6.29, 0.08, 42.98], [7.84, 5.04, 42.2], [3.14, 2.8, 41.6], [1.52, 0.56, 40.99], [6.29, 5.52, 40.21], [4.72, 3.65, 39.42], [6.29, 1.42, 38.83], [7.88, 6.0, 38.25], [3.13, 4.14, 37.45], [1.53, 2.28, 36.67], [3.14, 0.05, 36.06], [4.68, 4.62, 35.46], [6.29, 2.77, 34.68], [4.73, 0.88, 33.89], [3.14, 5.46, 33.3], [1.58, 3.22, 32.72], [3.15, 1.35, 31.91], [4.7, 6.3, 31.15], [6.26, 4.03, 30.56], [4.66, 1.83, 29.88], [9.47, 6.79, 29.15]], "largest_force_eV_per_A": 0.064}, "notes_on_the_results": {"warnings": ["Alone, the slab of Cu₂CdSnTe₄ has rearranged, moving an atom of Cu by 1.2 Å. Its bare levels are that slab's, and the work is measured against it."]}, "run_times": ["structure search with the learned potential PET-MAD and D3 (64 atoms): 207 s on 16 vCPUs (Intel Xeon).", "r²SCAN+rVV10 potentials and edges of a bulk crystal in our DFT code, 2 runs (8 atoms): 8 s each on 16 vCPUs (AMD EPYC).", "HSE06 band edges of a bulk crystal in our DFT code, 2 runs (8 atoms): 13 to 22 s each on 16 vCPUs (AMD EPYC, Intel Xeon).", "r²SCAN+rVV10 relaxation of a slab in our DFT code, 7 runs (32 to 64 atoms): 53 to 263 s each on 16 vCPUs (Intel Xeon).", "r²SCAN+rVV10 single point of a slab in our DFT code, 7 runs (32 to 64 atoms): 34 to 149 s each on 16 vCPUs (Intel Xeon)."]}